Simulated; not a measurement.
{"property": "nucleation of a metal on a surface: a small cluster, flat against heaped", "metal": "Cu", "atoms": 4, "substrate": "bare IrO₂(110)", "series": ["Cu clusters on bare IrO₂(110), by the number of atoms", "Clusters of 4 atoms on bare IrO₂(110), by the metal", "Clusters of 4 Cu atoms, by the substrate"], "slab": "The slab was cut from the bulk crystal, with 3 trilayers. The lowest is held at the bulk's places. Its cell has 108 atoms. This thin slab shears by about 0.2 Å across its rows, which a thick one may not.", "method": "Plane-wave PAW DFT, with a dipole correction, a 3×3 k-mesh and 0.15 eV of Gaussian smearing, from which the energies are extrapolated to none. r²SCAN+rVV10 (cutoff 570 eV) chose the structures. RPBE (510 eV) and PBEsol (510 eV) relaxed those again wherever they give a value, with no wider search. All are on r²SCAN+rVV10's lattice. In the DFT code each final energy had a search for lower electronic states with collinear spins, which doesn't try every magnetic order. There is no spin–orbit, zero-point or thermal term, and no vibrations were calculated. The free atom is in each method's lowest state, which needn't be the real atom's.", "search": "The learned potentials PET-MAD-S v1.6.0 and PET-OMat-S v1.0.0 (with D3) and a third one relaxed 450 random, grown and altered starts, and any that split or came within 4.3 Å of its periodic image was dropped. r²SCAN+rVV10 at 450 eV on a 2×2 k-mesh shifted off Γ began to relax 14 of their low structures, and went on with 4, of which 3 had the full settings. A potential also chose some of the relaxations' steps, but every structure here ends on DFT's own forces (at most 0.06 eV/Å, or 0.08 in the other relaxed methods).", "definitions": "A cluster is heaped if an atom sits on top of others, or stands over 1.2 Å above one and clearly further from the slab, so an upright one counts. Any other is called flat, and can be tilted, puckered or even three-dimensional. Either may be a saddle. One under which a bond of the slab has parted counts apart, as reacted. Reactions, alloying and defects weren't searched for. But for their difference, the energies are of the lower of flat and heaped, and a positive binding is a gain.", "known_errors": "This method missed our own marks against measurements. In r²SCAN+rVV10, dimers' binding on metals had a median error of 47% (0.09 eV; always guessing the measured median gives 34%), too strong in 6 of 14, with the right sign in 10 of 11 changes over 0.1 eV. Lone atoms' binding, nearly all on metals, had a median error of 26% (0.53 eV; always guessing the measured median gives 15%), too strong in 21 of 26, with the right sign in 48 of 62 changes over 0.1 eV. Whether the flat cluster of six is the lower gave the observed wetting in 50 of 59 pairs, and wrongly said 'wets' in 9 and 'does not wet' in 0, while guessing that metals alone are wetted gets 50. No nitride, silica or passivated face was among these. A search of twice the effort from another seed, on 25 random pairs of this sort, ended over 0.1 eV lower for 8 of 129 structures and as much higher for 1 (by at most 1.2 eV, or 11% of that one's binding against free atoms). It found 6 forms that the first hadn't, and missed 3. With a denser mesh (and a metal one layer thicker) or a wider sheet, the binding per atom of 12 clusters of four against free atoms moved by at most 0.09 eV (2%). Heaped less flat moved by at most 0.11 eV (10% of its mean size), but for one case whose new search missed the lowest heap, by 2.0 eV.", "doubts": ["Some of these results are doubtful; see the notes after them."], "energies_eV": {"heaped less flat, for the whole cluster (positive if flat is lower)": {"r²SCAN+rVV10": 1.33, "RPBE": 0.84, "PBEsol": 1.11}, "binding per atom, against lone adatoms": {"r²SCAN+rVV10": 0.54, "RPBE": 0.38, "PBEsol": 0.54}, "binding of the last atom, against a lone adatom": {"r²SCAN+rVV10": 1.01, "RPBE": 0.74, "PBEsol": 1.01}, "energy per atom over the bulk metal": {"r²SCAN+rVV10": 0.25, "RPBE": 0.29, "PBEsol": 0.39}, "binding per atom, against free atoms": {"r²SCAN+rVV10": 3.88, "RPBE": 2.75, "PBEsol": 3.68}, "binding against two clusters, of 2 and 2 atoms": {"r²SCAN+rVV10": 0.36, "RPBE": 0.18, "PBEsol": 0.46}}, "agreement_on_the_sign": {"heaped less flat, for the whole cluster (positive if flat is lower)": "all 3 methods agree", "binding per atom, against lone adatoms": "all 3 methods agree"}, "structures_in_r²SCAN+rVV10": {"surface_cell_ang": [[11.4, 0.0], [-4.37, 10.52]], "flat": {"shape": "planar", "raised_atoms": 0, "distances_between_neighbours_ang": [2.44, 2.44, 2.55, 2.56], "each_atom's_nearest_in_the_slab_ang": ["O 1.95", "O 1.94", "O 1.94", "O 1.95"], "heights_over_the_clean_slab's_highest_atom_but_H_ang": [0.89, 0.88, 0.88, 0.89], "largest_move_of_a_slab_atom_but_H_ang": 0.24, "bader_charge_e": 1.65, "atoms'_Hirshfeld_moments_muB": [0.0, 0.0, 0.0, 0.0], "moment_of_the_cell_muB": 0.0, "work_function_eV": 5.01, "binding_within_the_cluster_lifted_off_and_frozen_eV": 5.54, "binding_of_that_frozen_cluster_to_the_slab_eV": 10.0, "distance_to_its_periodic_image_ang": 7.9, "atoms_from_its_middle_ang": ["Cu 1.74 0.31 0.00", "Cu -1.74 -0.31 0.00", "Cu 0.39 -1.72 0.00", "Cu -0.39 1.72 0.00"], "nearest_slab_atoms_ang": ["O -2.95 -1.60 -0.80", "O -0.34 -3.34 -0.80", "O 2.95 1.60 -0.79", "O 0.35 3.34 -0.79", "Ir 1.33 -0.88 -2.14", "Ir -1.33 0.89 -2.14", "O 0.67 1.00 -2.24", "O -0.67 -1.00 -2.29", "O 3.32 -0.77 -2.03", "O -1.99 2.77 -2.03", "O -3.32 0.77 -2.09", "O 1.99 -2.77 -2.09", "Ir -1.74 -2.61 -2.06", "Ir 1.75 2.62 -2.06", "Ir -4.39 -0.85 -2.03", "Ir 0.90 -4.38 -2.03", "Ir 4.39 0.85 -2.03", "Ir -0.90 4.38 -2.03"]}, "heaped": {"shape": "three-dimensional", "raised_atoms": 1, "distances_between_neighbours_ang": [2.28, 2.37, 2.37, 2.48, 2.49, 2.51], "each_atom's_nearest_in_the_slab_ang": ["O 1.88", "O 4.01", "O 1.93", "O 1.88"], "heights_over_the_clean_slab's_highest_atom_but_H_ang": [0.95, 2.73, 0.8, 0.95], "largest_move_of_a_slab_atom_but_H_ang": 0.52, "bader_charge_e": 1.41, "atoms'_Hirshfeld_moments_muB": [0.0, 0.0, 0.0, 0.0], "moment_of_the_cell_muB": 0.0, "work_function_eV": 4.58, "binding_within_the_cluster_lifted_off_and_frozen_eV": 6.01, "binding_of_that_frozen_cluster_to_the_slab_eV": 8.2, "distance_to_its_periodic_image_ang": 9.2, "atoms_from_its_middle_ang": ["Cu 1.47 -0.06 -0.41", "Cu -0.09 -0.13 1.37", "Cu -0.76 -1.14 -0.56", "Cu -0.62 1.33 -0.41"], "nearest_slab_atoms_ang": ["O 2.65 1.11 -1.29", "O 0.00 2.87 -1.29", "O -1.02 -1.53 -2.43", "Ir -1.67 0.39 -2.57", "Ir 1.00 -1.39 -2.57", "O 0.33 0.50 -2.74", "O 2.98 -1.28 -2.56", "O -2.32 2.27 -2.56", "O -0.79 -3.99 -1.32", "O -3.39 -2.26 -1.32", "Ir 1.41 2.11 -2.55", "Ir -2.12 -3.18 -2.52", "Ir 4.06 0.34 -2.52", "Ir -1.25 3.88 -2.52"]}}, "lone_adatom": {"binding_against_the_free_atom_eV": {"r²SCAN+rVV10": 3.34, "RPBE": 2.37, "PBEsol": 3.15}, "in_r²SCAN+rVV10": {"each_atom's_nearest_in_the_slab_ang": ["O 1.86"], "heights_over_the_clean_slab's_highest_atom_but_H_ang": [0.89], "largest_move_of_a_slab_atom_but_H_ang": 0.54, "bader_charge_e": 0.6, "atoms'_Hirshfeld_moments_muB": [0.3], "moment_of_the_cell_muB": 0.0, "work_function_eV": 5.5}}, "free_atom's_unpaired_electrons": {"r²SCAN+rVV10": 1.0, "RPBE": 1.0, "PBEsol": 1.0}, "bulk_metal_cohesive_energy_eV": {"r²SCAN+rVV10": 4.14, "RPBE": 3.04, "PBEsol": 4.08}, "clean_slab_in_r²SCAN+rVV10": {"work_function_eV": 6.09}, "other_runs": "Those of the lone adatom, the clean slab and the other references are in this pair's record of two atoms, and each smaller cluster's in its own.", "notes_on_the_results": {"doubts": ["Under the lone adatom, a slab atom over 4.5 Å away moved by 0.5 Å, so its energy may include a change of the surface itself.", "Under the heaped cluster of 3, a slab atom over 4.5 Å away moved by 0.5 Å, so its energy may include a change of the surface itself.", "Under the heaped cluster, a slab atom over 4.5 Å away moved by 0.5 Å, so its energy may include a change of the surface itself."]}, "run_times": ["relaxations with a learned potential, and not DFT, 5 runs (112 atoms): 1 to 23 s each on one shared H100.", "search for a cluster's structures on the learned potential PET-MAD-S v1.6.0 (112 atoms): 853 s on 8 vCPUs (AMD EPYC).", "search for a cluster's structures on the learned potential PET-OMat-S v1.0.0 (112 atoms): 592 s on 8 vCPUs (AMD EPYC).", "r²SCAN+rVV10 points of a first look at a cluster, in the DFT code, 6 runs (112 atoms): 100 to 149 s each on 8 vCPUs (AMD EPYC, AMD EPYC 9755, Intel Xeon).", "r²SCAN+rVV10 points of a first look at a cluster (first steps chosen on PET-OMat-S v1.0.0, corrected to them), in the DFT code, 5 runs (112 atoms): 120 to 185 s each on 8 vCPUs (AMD EPYC, AMD EPYC 9755).", "r²SCAN+rVV10 points of a first look at a cluster (first steps chosen on PET-MAD-S v1.6.0, corrected to them), in the DFT code, 3 runs (112 atoms): 112 to 120 s each on 8 vCPUs (AMD EPYC).", "r²SCAN+rVV10 points that relax a cluster (first steps chosen on PET-OMat-S v1.0.0, corrected to them), in the DFT code (112 atoms): 337 s on 8 vCPUs (AMD EPYC).", "r²SCAN+rVV10 points that relax a cluster, in the DFT code (112 atoms): 273 s on 8 vCPUs (AMD EPYC 9755).", "r²SCAN+rVV10 points that relax a cluster, with the search for lower states (first steps chosen on PET-MAD-S v1.6.0, corrected to them), in the DFT code, 2 runs (112 atoms): 1,459 to 1,951 s each on 32 vCPUs (AMD EPYC 9755, Intel Xeon).", "r²SCAN+rVV10 points that relax a cluster, with the search for lower states, in the DFT code (112 atoms): 1,117 s on 32 vCPUs (Intel Xeon).", "RPBE points that relax a cluster, with the search for lower states (first steps chosen on PET-MAD-S v1.6.0, corrected to them), in the DFT code (112 atoms): 293 s on 32 vCPUs (AMD EPYC).", "PBEsol points that relax a cluster, with the search for lower states (first steps chosen on PET-MAD-S v1.6.0, corrected to them), in the DFT code (112 atoms): 1,258 s on 32 vCPUs (Intel Xeon).", "r²SCAN+rVV10 single points of a cluster lifted off its slab, with the search for lower states, in the DFT code, 2 runs (4 atoms): 142 to 275 s each on 8 vCPUs (AMD EPYC, Intel Xeon).", "RPBE points that relax a cluster, with the search for lower states, in the DFT code (112 atoms): 435 s on 32 vCPUs (Intel Xeon).", "PBEsol points that relax a cluster, with the search for lower states, in the DFT code (112 atoms): 386 s on 32 vCPUs (Intel Xeon)."]}